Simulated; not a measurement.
{"series": "On fluorinated bixbyite Y₂O₃(111), with 3.1 F per nm², one Y atom takes 2 of a neutral base", "what_changes": "the ligand", "about": "These values are gathered from the members' own records, and the series may have further members that aren't given here. A pair of members is compared in the methods that have both. The methods disagree on it if two put it in opposite orders, each by more than any stated margin, and it's otherwise too close to tell if one is within that margin. Signs are counted likewise. A percentage is null where the mean size is within the margin. Agreement between methods doesn't show that they're right.", "quantities": [{"quantity": "the energy of the whole removal from this site, in eV", "methods_and_checks": ["A model of a step in thermal atomic layer etching. Materials and reagents are varied systematically, so this pair needn't be a known or workable etch. Each value is the energy of its equation's right side less the left, so a large positive one is a very unfavourable step. What isn't in square brackets is a gas. Each gas is the one written molecule, though some would condense or form dimers, as those of Al and Ga do strongly. Plane-wave PAW DFT, with no zero-point terms. Learned potentials proposed the structures, r²SCAN+rVV10 converged them, and any other method is a single point on those. RPBE has no dispersion term, so can put a state that dispersion binds, as it does a large adsorbed molecule, far too high. This sort of step hasn't been checked against measurements on surfaces. With two or more ligands on the atom, one search alone can miss a far lower form. "], "members": [{"member": "CO", "note": "[surface] + 2 CO → [vacancy] + YF₃(CO)₂.", "r²SCAN+rVV10": 7.55, "HSE06-D3(BJ)": 7.35, "rev-vdW-DF2": 6.71, "RPBE": 5.13, "ωB97M-V": 7.91}, {"member": "PMe₃", "note": "[surface] + 2 PMe₃ → [vacancy] + YF₃(PMe₃)₂.", "r²SCAN+rVV10": 6.43, "HSE06-D3(BJ)": 6.19, "rev-vdW-DF2": 5.73, "RPBE": 4.41, "ωB97M-V": 6.83}, {"member": "py", "note": "[surface] + 2 pyridine → [vacancy] + YF₃(py)₂.", "r²SCAN+rVV10": 5.97, "HSE06-D3(BJ)": 5.8, "rev-vdW-DF2": 5.24, "RPBE": 4.0, "ωB97M-V": 6.27}], "agreement": {"margin": 0.03, "all methods but RPBE": {"on_each_member's_sign": {"agree": 3, "disagree": 0}, "on_each_pair's_order": {"agree": 3, "disagree": 0}}, "all methods": {"on_each_member's_sign": {"agree": 3, "disagree": 0}, "on_each_pair's_order": {"agree": 3, "disagree": 0}}, "HSE06-D3(BJ) against r²SCAN+rVV10": {"on_each_member's_sign": {"agree": 3, "disagree": 0}, "on_each_pair's_order": {"agree": 3, "disagree": 0}, "mean_difference": -0.203, "mean_absolute_difference_as_percent_of_the_mean_size": 3.1, "mean_absolute_difference_in_changes_between_members_as_percent_of_their_mean_size": 4.4}, "rev-vdW-DF2 against r²SCAN+rVV10": {"on_each_member's_sign": {"agree": 3, "disagree": 0}, "on_each_pair's_order": {"agree": 3, "disagree": 0}, "mean_difference": -0.757, "mean_absolute_difference_as_percent_of_the_mean_size": 11.4, "mean_absolute_difference_in_changes_between_members_as_percent_of_their_mean_size": 8.9}, "ωB97M-V against r²SCAN+rVV10": {"on_each_member's_sign": {"agree": 3, "disagree": 0}, "on_each_pair's_order": {"agree": 3, "disagree": 0}, "mean_difference": 0.353, "mean_absolute_difference_as_percent_of_the_mean_size": 5.3, "mean_absolute_difference_in_changes_between_members_as_percent_of_their_mean_size": 6.3}, "RPBE against r²SCAN+rVV10": {"on_each_member's_sign": {"agree": 3, "disagree": 0}, "on_each_pair's_order": {"agree": 3, "disagree": 0}, "mean_difference": -2.14, "mean_absolute_difference_as_percent_of_the_mean_size": 32.1, "mean_absolute_difference_in_changes_between_members_as_percent_of_their_mean_size": 28.5}}}]}